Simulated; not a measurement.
{"property": "local vibrational modes of a defect", "host": "Hf₀.₅Zr₀.₅O₂ in hafnia's polar orthorhombic form, with Hf and Zr in alternate (001) planes", "formula": "HfZrO4", "defect": "Sr on a site of Hf paired with an interstitial H", "symbol": "Sr_Hf–H_i", "charge": "-3", "space_group_of_the_host": "Pc", "series": ["Local modes of an interstitial H paired with another defect, in Hf₀.₅Zr₀.₅O₂ in hafnia's polar orthorhombic form, with Hf and Zr in alternate (001) planes", "Local modes of Sr_Hf–H_i in Hf₀.₅Zr₀.₅O₂ in hafnia's polar orthorhombic form, with Hf and Zr in alternate (001) planes, by charge", "Local modes of Sr_Hf–H_i(-3) across hosts"], "method": "Every value is calculated by DFT, and not measured, in the plane-wave PAW program VASP 6.6.1, and is in the meta-GGA r²SCAN unless it's under another method's name. The cell has 96 sites, on the lattice of r²SCAN in our DFT code, with one mean-value k-point, a cutoff of 500 eV and the PAW files H_GW, Hf_sv_GW, O_GW_new, Sr_sv_GW and Zr_sv_GW. Its charge has a uniform background, and its forces no correction for that. Each run began with a rough one in PBEsol, from neutral atoms, whose mismatch in charge can set off a BRMIX warning there. The form and spin that it starts from were the lowest at this charge in HSE06, in a search of many sites, shapes and spins in our DFT code, on an earlier build, in which this charge is stable for some Fermi levels. That leaves out states whose carrier spreads into the host's bands. Such a search misses a lower form in about 4% of cases. r²SCAN relaxed that start, and moved the light atom (H#1) by ±0.02 Å along three axes. The other force constants began as the perfect supercell's in r²SCAN, with guessed springs for new bonds. Those that a local mode needs were then calculated, by further moves along it, until at least 95% of it lay along calculated moves. That analysis is by our own code. To compare methods, the screened hybrid HSE06 and the GGAs PBEsol and RPBE were each set to relax the defect in that cell, and to move it there along the highest of those modes, up to three (only the highest of a degenerate set), allowing for a small change in their shape. All keep that one lattice. Each method's own would change its values. There is no dispersion term, spin–orbit coupling, temperature or zero-point expansion of the lattice.", "lab_check": "For modes of H, r²SCAN passed a check against 43 measured lines, mostly stretches, in Si, Ge, III–V and II–VI compounds and oxides. Taking the anharmonic fundamental where one is given, it was 3.3% off on average and 12% at worst, and its changes between defects in one host were 15% off, with the right sign in all 61 that were over 3%. Ten of those stretches have only a harmonic value, which was 5% too high on average. With the same anharmonic shifts, HSE06 was about 4% off (mostly too high), PBEsol 6% (mostly too low) and RPBE 3%. Over both H and heavier atoms, 45 isotope shifts were 4.6% off. Most of the measured lines were read in abstracts, reviews and tables, and no mode in a gap of the host's bands was among them.", "known_error": "In 95 defects in oxides, nitrides and other crystals with wide gaps, a cell of about twice this size changed local modes by 0.5% on average and 2.6% at most, but for one that relaxed otherwise. A 2×2×2 k-mesh changed those of about 120 defects by 0.2% on average and 3% at most. Harder PAW files at 950 eV changed 115 defects' modes by 0.5% on average and 7% at most. Moving every atom changed three defects' by at most 0.2%. A mode near a band's edge can count as local in one cell and not in another, and one can be missed if it's weakly localised, above all in a gap, or if it lies mostly on a displaced neighbour. Under 1,000 cm⁻¹ HSE06's values, which come from its forces, are now and then rough. ", "definitions": "A local mode here lies outside the perfect crystal's phonon bands (over 1% above their top, or in a gap and 2.5% clear of them), and has at least 30% of its kinetic energy on the light atoms and their neighbours. The defect's other atoms may have modes of their own, which are given apart, and only where they were calculated and lie over 2% above the bands. The point group is that of the atoms within about 3 Å of the defect, to 0.05 Å. Modes that it makes degenerate are given as one, at their mean, since the cell's shape and its k-points can split them, and can lower the point group too. Wavenumbers are harmonic unless they're called anharmonic, and are for each element's commonest isotope. Whether a mode shows in infrared absorption or Raman scattering isn't calculated. A light atom's force constants and own wavenumbers are with every other atom held, along its three principal axes, and aren't lines of a spectrum. Its quartiles are those of the wavenumbers among which its kinetic energy along that axis is shared once all atoms move. Inside the host's bands these are rough, since they rest mostly on the perfect crystal's force constants, and are no sharp lines. A small v is a vacancy.", "structure_in_r²SCAN": {"shape": "One H lies between the sites, with 1 Zr at 2.01 Å, 1 Hf at 2.05 Å, 4 O at 2.21 to 2.32 Å and 1 Sr at 2.36 Å. One Sr lies on a 7-fold site of Hf, with 7 O at 2.33 to 2.50 Å and 1 H at 2.36 Å. Those two atoms are 2.36 Å apart. Of the host's other atoms, these have drawn together: Zr–O from 3.23 to 2.22 Å.", "point_group": "C1", "atoms_Å": {"H#1": "0.000 0.000 0.000", "Zr#2": "0.160 -0.284 1.983", "Hf#3": "-1.982 -0.270 -0.465", "O#4": "-0.990 -1.814 0.773", "O#5": "-0.895 0.904 -1.851", "O#6": "-1.664 0.704 1.390", "O#7": "1.788 -1.281 0.738", "Sr#8": "0.428 2.272 -0.483"}, "largest_force_left_eV/Å": 0.007}, "electrons_in_r²SCAN": {"net_spin_μB": 0, "least_gap_within_one_spin_at_the_k_point_eV": 4.06, "energies_of_other_net_spins_above_it_unrelaxed_eV": {"2 μB": 4.27}}, "top_of_the_host's_phonon_bands_in_r²SCAN": "784 cm⁻¹, from the force constants of a perfect cell of 144 sites. Those lack the long-range field of the longest longitudinal optical waves, which may lie higher, or in a gap. Without that field a gap among the optical bands can also close, and a mode in it then isn't listed.", "local_modes": [{"r²SCAN_wavenumber_cm⁻¹": 1472, "degeneracy": 1, "lies": "88% above the host's phonon bands", "shares_of_its_kinetic_energy": {"H#1": 0.98}, "moves_for_a_longest_of_1": {"H#1": "-0.02 -0.58 0.82"}, "changes_of_bonds_with_those_moves": {"H#1–Zr#2": -0.89, "H#1–O#4": -0.79, "H#1–O#5": 0.92, "H#1–O#6": -0.34, "H#1–O#7": -0.57, "H#1–Sr#8": 0.73}, "isotopes_in_r²SCAN": [{"change": "D in place of H at H#1", "wavenumber_cm⁻¹": 1053, "shift_cm⁻¹": -419.6, "ratio_of_H's_to_D's": 1.399}], "by_method_cm⁻¹": {"r²SCAN": 1472, "HSE06": 1463, "PBEsol": 1411, "RPBE": 1457}, "methods'_range_as_%_of_their_mean": 4.2}, {"r²SCAN_wavenumber_cm⁻¹": 1247, "degeneracy": 1, "lies": "59% above the host's phonon bands", "shares_of_its_kinetic_energy": {"H#1": 0.96}, "moves_for_a_longest_of_1": {"H#1": "0.98 0.16 0.14"}, "changes_of_bonds_with_those_moves": {"H#1–Zr#2": -0.19, "H#1–Hf#3": 1.0, "H#1–O#4": 0.55, "H#1–O#5": 0.45, "H#1–O#6": 0.6, "H#1–O#7": -0.73, "H#1–Sr#8": -0.31}, "isotopes_in_r²SCAN": [{"change": "D in place of H at H#1", "wavenumber_cm⁻¹": 906, "shift_cm⁻¹": -341.0, "ratio_of_H's_to_D's": 1.376}], "by_method_cm⁻¹": {"r²SCAN": 1247, "HSE06": 1252, "PBEsol": 1216, "RPBE": 1248}, "methods'_range_as_%_of_their_mean": 2.9}, {"r²SCAN_wavenumber_cm⁻¹": 1127, "degeneracy": 1, "lies": "44% above the host's phonon bands", "shares_of_its_kinetic_energy": {"H#1": 0.93, "O#4": 0.02, "O#6": 0.02}, "moves_for_a_longest_of_1": {"H#1": "0.22 -0.80 -0.56"}, "changes_of_bonds_with_those_moves": {"H#1–Zr#2": 0.42, "H#1–O#4": -0.4, "H#1–O#6": 0.79, "H#1–O#7": -0.45, "H#1–Sr#8": 0.62}, "isotopes_in_r²SCAN": [{"change": "D in place of H at H#1", "wavenumber_cm⁻¹": 835, "shift_cm⁻¹": -292.0, "ratio_of_H's_to_D's": 1.35}], "by_method_cm⁻¹": {"r²SCAN": 1127, "HSE06": 1133, "PBEsol": 1065, "RPBE": 1089}, "methods'_range_as_%_of_their_mean": 6.1}], "light_atoms_in_r²SCAN": [{"atom": "H#1", "neighbours_Å": {"Zr#2": 2.009, "Hf#3": 2.054, "O#4": 2.207, "O#5": 2.246, "O#6": 2.28, "O#7": 2.32, "Sr#8": 2.362}, "principal_axes": [{"axis": "-0.03 -0.58 0.82", "force_constant_eV/Å²": 7.9, "own_wavenumber_cm⁻¹": 1460, "quartiles_cm⁻¹": [1470, 1470, 1470]}, {"axis": "0.98 0.15 0.14", "force_constant_eV/Å²": 5.56, "own_wavenumber_cm⁻¹": 1225, "quartiles_cm⁻¹": [1250, 1250, 1250]}, {"axis": "-0.20 0.80 0.56", "force_constant_eV/Å²": 4.46, "own_wavenumber_cm⁻¹": 1097, "quartiles_cm⁻¹": [1130, 1130, 1130]}], "harmonic_zero_point_energy_saved_by_D_meV": 68}], "bonds_by_method_Å": {"H#1–Zr#2": {"r²SCAN": 2.009, "HSE06": 2.015, "PBEsol": 2.022, "RPBE": 2.008}}, "host_crystal": {"primitive_cell_Å": ["0.0000 5.0511 0.0000", "-0.0077 0.0000 5.0781", "5.2654 0.0000 -0.0080"], "supercell_matrices": {"96 sites": [[0, 0, 2], [1, 2, 0], [-2, 0, 1]]}}, "run_times": ["r²SCAN relaxation, force constants and local modes, in VASP, in the small cell (97 atoms): 3,828 s on 16 vCPUs (Intel Xeon).", "HSE06 relaxation and displacements, in VASP, in the small cell (97 atoms): 7,736 s on 32 vCPUs (AMD EPYC).", "PBEsol relaxation and displacements, in VASP, in the small cell (97 atoms): 1,747 s on 16 vCPUs (AMD EPYC).", "RPBE relaxation and displacements, in VASP, in the small cell (97 atoms): 1,516 s on 16 vCPUs (AMD EPYC).", "r²SCAN single point at another spin, in VASP, in the small cell (97 atoms): 373 s on 16 vCPUs (AMD EPYC)."]}